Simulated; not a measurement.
{"series": "Pairs of N on a site of O with a defect on a site of Al in α-Al2O3, at the charge -2", "what_changes": "the partner", "about": "These values are gathered from the members' own records, and the series may have further members that aren't given here. A pair of members is compared in the methods that have both. The methods disagree on it if two put it in opposite orders, each by more than any stated margin, and it's otherwise too close to tell if one is within that margin. Signs are counted likewise. A percentage is null where the mean size is within the margin. Agreement between methods doesn't show that they're right.", "quantities": [{"quantity": "the relaxation volume with the Fermi level tied to the valence band's edge, in Å³", "methods_and_checks": ["Plane-wave PAW DFT, from supercells' stresses, with each method on its own lattice. Against measurements, and as a share of their mean size, HSE06 missed the volumes of 12 dopants in Si, Ge, GaAs and diamond by 20% on average, the pressure shifts of 16 levels in Si, Ge, GaAs and InP by 19%, and the traceless dipoles of 6 defects in Si and diamond by 26%, with every clear sign right. Most of those levels' shifts are largely the band's own. No other host was checked, and so no oxide or nitride."], "members": [{"member": "C on a site of Al", "HSE06": 11.0, "DD-r²SCAN": 10.9, "r²SCAN": 10.7}, {"member": "Ca on a site of Al", "note": "In the search this pair lay above its separated parts at every Fermi level, so it isn't bound, and would last only while they can't move.", "HSE06": 17.0, "DD-r²SCAN": 16.8, "r²SCAN": 16.9}, {"member": "Ge on a site of Al", "note": "In the search this pair lay above its separated parts at every Fermi level, so it isn't bound, and would last only while they can't move.", "HSE06": 16.4, "DD-r²SCAN": 16.1, "r²SCAN": 16.3}, {"member": "Si on a site of Al", "HSE06": 12.4, "DD-r²SCAN": 12.1, "r²SCAN": 12.3}, {"member": "Zn on a site of Al", "note": "In the search this pair lay above its separated parts at every Fermi level, so it isn't bound, and would last only while they can't move.", "HSE06": 10.2, "DD-r²SCAN": 10.0, "r²SCAN": 10.0}], "agreement": {"margin": 0.7, "all methods": {"on_each_member's_sign": {"agree": 5, "disagree": 0}, "on_each_pair's_order": {"agree": 8, "disagree": 0, "too_close_to_tell": 2}}, "DD-r²SCAN against HSE06": {"on_each_member's_sign": {"agree": 5, "disagree": 0}, "on_each_pair's_order": {"agree": 9, "disagree": 0, "too_close_to_tell": 1}, "mean_difference": -0.22, "mean_absolute_difference_as_percent_of_the_mean_size": 1.6, "mean_absolute_difference_in_changes_between_members_as_percent_of_their_mean_size": 2.6}, "r²SCAN against HSE06": {"on_each_member's_sign": {"agree": 5, "disagree": 0}, "on_each_pair's_order": {"agree": 8, "disagree": 0, "too_close_to_tell": 2}, "mean_difference": -0.16, "mean_absolute_difference_as_percent_of_the_mean_size": 1.2, "mean_absolute_difference_in_changes_between_members_as_percent_of_their_mean_size": 2.6}}}]}